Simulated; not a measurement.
{"material": "P6₃/mmc Ta₄AlC₃(0001) on Immm Sr₂PdO₃(001)", "family": "metals on semiconductors and insulators", "design": {"substrate": "Sr2PdO3", "film": "Ta4AlC3", "fit": 1}, "method": "One abrupt interface between two stoichiometric slabs in vacuum, at 0 K, with the film strained to the substrate. Indices are on the axes of each space group's standard setting. Each crystal was relaxed beforehand in r²SCAN+rVV10 in VASP. The learned potential PET-MAD ranked its faces and endings, and with D3 chose the arrangement, and but for magnetic metals and some other magnets set the film's thinning and inner displacements and each slab's far face, which DFT holds as they are. r²SCAN+rVV10 in our DFT code (PAW, 480 eV, dipole correction) relaxed up to 6 Å on each side of the interface, and the same atoms of each slab alone, for up to three pairs of endings. The values are those of the pair with the highest work of separation less the cost of its two cuts, which is the potential's less what the bare slabs gain in DFT. Band edges are those of the unstrained bulk crystals in HSE06, plus any spin–orbit shift from r²SCAN in VASP, lined up by the atoms' potentials in each slab's middle, and followed to the interface along any field there.", "check_against_measurements": {"summary": "The barriers were compared with published measurements on 249 pairs, whatever face was measured and with a pair's two barriers related by its measured gap, and were 0.45 eV off for electrons and 0.53 for holes (root mean square), with the largest misses on wide gaps. Their differences between two substrates under one metal beat predicting none, though for electrons only narrowly without the gaps of over 5 eV, but those between two metals on one substrate didn't: they were 0.44 eV off against 0.38, though 70% of those measured at 0.2 eV or more had the right sign. The works were compared with those of 62 pairs, mostly from liquid drops on ceramics or glass and then raised by 28% (the median by which the solid metals' calculated surface energies exceed their liquids' measured surface tensions), and were 0.76 J/m² too high on average, most of all on nitrides, SiC and diamond, and their differences were worse than predicting none (1.04 against 0.54 J/m²). The dipole is unchecked. Where two metals' barriers were calculated to differ by 0.65 eV or more, the measured difference was typically a third of that, so a ranking of metals is the calculation's, and may not hold in real contacts. The 25 electron barriers that were calculated at 0.6 eV or less, with 1.5 eV or more for holes, were 0.5 eV too low on average. About a fifth of the library was added after this comparison: most of its magnets, ordered alloys and semimetals, every crystal of over 24 atoms, and those with Pr, Nd or a noble gas. Eleven electron barriers with those metals, seven of them Cr's, were then 0.77 eV off, or 0.43 without Cr on BN, which was 2.2 eV too low. Three more were stopped unfinished.", "properties": {"electron barrier": {"bar": "missed, with an error in a change of substrate of 0.63 eV, against a bar of 0.40 and 1.31 for predicting no change", "least_change_taken_as_resolved": "0.65 eV"}, "hole barrier": {"bar": "missed, with an error in a change of substrate of 0.80 eV, against a bar of 0.40 and 1.71 for predicting no change", "least_change_taken_as_resolved": "0.8 eV"}}, "failed": {"a barrier's change between two metals on one substrate": "an error of 0.44 eV, against a bar of 0.40 and 0.38 for predicting no change", "work of separation": "an error in a change of 1.04 J/m², against a bar of 0.45 and 0.54 for predicting no change"}}, "known_limit": "Against measurements of liquid metals on crystals with a gap, this method's works of separation did worse than predicting no change. They are those of ideal, clean faces, and can be many times the measured ones, above all on diamond, SiC and nitrides. Our DFT code often warns that a k-mesh, which is shifted off Γ, lacks the crystal's symmetry. For 107 bulk crystals with that warning, the HSE06 gaps were within 0.1 eV of VASP's. Its effect on the slabs is untested.", "warnings": ["Nothing tests how far the two crystals would react in time, or whether this interface could be grown. Other faces, endings or oxygen contents can give very different values."], "caution": "Some of these results are doubtful; see the notes after them.", "substrate": {"formula": "Sr2PdO3", "space_group": "Immm", "lattice_lengths_A": [3.518, 3.992, 12.779], "face": "(001)", "cells_in_the_ending": 1, "outer_planes_before_relaxing": "SrO, PdO at 2.0 Å", "on_the_relaxed_bare_face": "each element's outermost atom lies at a depth of 0.0 Å for O, 0.2 Å for Sr and 2.0 Å for Pd", "hse06_gap_eV": 2.03, "r2scan_rvv10_gap_without_spin_orbit_coupling_eV": 0.57, "spin_orbit_coupling_included": true, "bare_ionisation_energy_eV": 3.9, "bare_electron_affinity_eV": 1.87}, "film": {"formula": "Ta4AlC3", "space_group": "P6_3/mmc", "lattice_lengths_A": [3.118, 3.118, 24.13], "face": "(0001)", "cells_in_the_ending": 1, "outer_planes_before_relaxing": "Al, Ta at 2.2 Å", "on_the_relaxed_bare_face": "each element's outermost atom lies at a depth of 0.0 Å for Al, 2.3 Å for Ta and 3.5 Å for C", "note": "The lattice lengths are the unstrained crystal's, and the bare levels the strained film's.", "bare_work_function_eV": 4.44}, "fit": "7 cells of Ta₄AlC₃(0001) on 4 of Sr₂PdO₃(001), with [1-540] along [010], in 56.2 Å² and 152 atoms; the film is strained by −1.5% and −3.2% in the plane and +2.4% along its normal", "values": {"electron_barrier_eV": 0.65, "hole_barrier_eV": 1.38, "work_of_separation_J_per_m2": 2.0, "shortest_distance_across_A": 1.74, "interface_dipole_eV": 1.92}, "standard_errors": {}, "definitions": {"electron_barrier_eV": "The substrate's conduction edge less the Fermi level.", "hole_barrier_eV": "The Fermi level less the substrate's valence edge.", "work_of_separation_J_per_m2": "The energy to part the interface into two relaxed slabs, with the film still strained.", "shortest_distance_across_A": "The shortest distance between an atom of the substrate and one of the film.", "interface_dipole_eV": "How far joining raises the film's levels against the substrate's, from where a common vacuum level puts them."}, "search": ["the learned potential PET-MAD, with D3's dispersion, relaxed 32 placings of 2 pairs of endings, and has a work of separation of 1.29 J/m² for this one", "Sr₂PdO₃ ends, before relaxing and in one cell of its face, in SrO, PdO at 2.0 Å", "Ta₄AlC₃ ends, before relaxing and in one cell of its face, in Al, Ta at 2.2 Å"], "other_endings": ["in the same DFT with Ta₄AlC₃ ending in Ta, C at 1.2 Å, Ta at 2.5 Å, which ranks 0.07 J/m² behind: electron barrier 0.91 eV, hole barrier 1.12 eV, dipole +2.15 eV and work of separation 1.93 J/m², with a bare work function of 4.93 eV for Ta₄AlC₃ and Ta–O nearest across (its joined cell's furthest atom, of O, moved 2.71 Å; less sure, for a rearranged joined cell and the start of a reaction or of mixing)"], "bonding": "shortest distance across 1.74 Å (Al–O, the film's atom first); contacts within 1.17 times their covalent radii and 0.7 Å of both atoms' shortest: Al–O 12.5 per nm² at 1.74–1.97 Å, Al–Sr 1.8 per nm² at 3.19 Å", "structure": {"cell_A": [[0.0, 7.985, 0.0], [-7.037, -3.992, 0.0], [0.0, 0.0, 50.4]], "symbols": "O Sr Pd O Sr O O Sr Pd O Sr O O Sr Pd O Sr O O Sr Pd O Sr O O Sr Pd O Sr O O Sr Pd O Sr O O Sr Pd O Sr O O Sr Pd O Sr O O Sr Pd O Sr O O Sr Pd O Sr O O Sr Pd O Sr O O Sr Pd O Sr O O Sr Pd O Sr O O Sr Pd O Sr O O Sr Pd O Sr O O Sr Pd O Sr O Ta C Ta C Ta C Ta Al Ta C Ta C Ta C Ta Al Ta C Ta C Ta C Ta Al Ta C Ta C Ta C Ta Al Ta C Ta C Ta C Ta Al Ta C Ta C Ta C Ta Al Ta C Ta C Ta C Ta Al", "substrate_atoms": 96, "positions_from_the_learned_potential_A": [[-1.76, 2.0, 7.38], [-0.0, 7.98, 7.52], [-1.76, 1.99, 9.42], [-1.77, 3.99, 9.34], [-3.52, 3.99, 11.28], [-1.76, 1.99, 11.47], [-3.52, 3.99, 13.75], [-1.76, 2.0, 13.92], [-3.52, 3.99, 15.79], [-3.52, 2.0, 15.79], [-1.76, 2.0, 17.67], [-3.52, 3.99, 17.84], [-1.76, 2.0, 20.14], [-0.0, 0.0, 20.31], [-1.76, 2.0, 22.18], [-1.76, 3.99, 22.18], [-3.52, 3.99, 24.06], [-1.76, 2.0, 24.23], [-3.51, -0.03, 26.55], [-1.76, 1.99, 26.64], [-3.38, 0.02, 28.6], [-3.57, 2.01, 28.51], [-1.75, 2.01, 30.28], [-6.97, -3.88, 30.94], [-1.76, 5.99, 7.38], [-0.0, 3.99, 7.52], [-1.76, 5.99, 9.42], [-1.77, -0.0, 9.34], [-3.52, -0.0, 11.28], [-1.76, 5.99, 11.47], [-3.52, -0.0, 13.75], [-1.76, 5.99, 13.92], [-3.52, -0.0, 15.79], [-3.52, 5.99, 15.79], [-1.76, 5.99, 17.67], [-3.52, -0.0, 17.84], [-1.76, 5.99, 20.14], [-0.0, 3.99, 20.31], [-1.76, 5.99, 22.18], [-1.76, -0.0, 22.18], [-3.52, -0.0, 24.06], [-1.76, 5.99, 24.23], [-3.5, 4.04, 26.56], [-1.76, 5.98, 26.67], [-3.44, 4.01, 28.6], [-3.55, -1.98, 28.72], [-1.77, 6.03, 30.38], [-0.13, 3.7, 31.01], [-5.28, -2.0, 7.38], [-3.52, 3.99, 7.52], [-5.28, -2.0, 9.42], [-5.28, -0.0, 9.34], [-0.0, 3.99, 11.28], [-5.28, -2.0, 11.47], [-7.04, -0.0, 13.75], [-5.28, -2.0, 13.92], [-7.04, -0.0, 15.79], [-7.04, -2.0, 15.79], [-5.28, -2.0, 17.67], [-7.04, -0.0, 17.84], [-5.28, -2.0, 20.14], [-3.52, 3.99, 20.31], [-5.28, -2.0, 22.18], [-5.28, -0.0, 22.18], [-7.04, -0.0, 24.06], [-5.28, -2.0, 24.23], [-0.02, 7.93, 26.55], [-5.25, -1.98, 26.68], [-0.08, -0.02, 28.6], [-6.97, -2.02, 28.49], [-5.35, -2.04, 30.33], [-3.58, 3.88, 30.91], [-5.28, 2.0, 7.38], [-3.52, -0.0, 7.52], [-5.28, 1.99, 9.42], [-5.28, 3.99, 9.34], [-0.0, -0.0, 11.28], [-5.28, 1.99, 11.47], [-7.04, 3.99, 13.75], [-5.28, 2.0, 13.92], [-7.04, 3.99, 15.79], [-7.04, 2.0, 15.79], [-5.28, 2.0, 17.67], [-7.04, 3.99, 17.84], [-5.28, 2.0, 20.14], [-3.52, 0.0, 20.31], [-5.28, 2.0, 22.18], [-5.28, 3.99, 22.18], [-7.04, 3.99, 24.06], [-5.28, 2.0, 24.23], [-0.01, 4.04, 26.56], [-5.3, 1.99, 26.68], [-0.11, 3.97, 28.62], [-7.0, 1.98, 28.74], [-5.2, 2.02, 30.34], [-3.25, 0.25, 31.04], [-5.38, 3.18, 43.02], [-5.72, 1.47, 41.78], [-4.05, 2.03, 40.47], [-5.39, 3.16, 39.12], [-5.72, 1.46, 37.77], [-4.05, 2.03, 36.43], [-5.4, 3.2, 35.2], [-5.78, 1.44, 33.27], [-0.36, 4.9, 43.02], [-0.69, 3.18, 41.78], [-6.06, -0.25, 40.47], [-0.37, 4.87, 39.12], [-0.72, 3.14, 37.78], [-6.06, -0.3, 36.49], [-0.37, 4.84, 35.32], [-0.49, 3.42, 32.83], [-4.38, 0.33, 43.02], [-4.71, -1.39, 41.78], [-3.04, -0.82, 40.47], [-4.39, 0.31, 39.12], [-4.73, -1.41, 37.8], [-3.04, -0.85, 36.48], [-4.39, 0.29, 35.27], [-4.7, -1.51, 33.26], [-2.37, 2.61, 43.02], [-2.7, 0.9, 41.78], [-1.03, 1.46, 40.47], [-2.38, 2.59, 39.12], [-2.71, 0.89, 37.75], [-1.07, 1.46, 36.43], [-2.4, 2.58, 35.05], [-2.97, 0.55, 32.84], [-6.39, -1.95, 43.02], [-6.72, -3.67, 41.78], [-5.05, 4.88, 40.47], [-6.4, -1.97, 39.12], [-6.76, -3.68, 37.77], [-5.1, 4.88, 36.49], [-6.46, -1.99, 35.18], [-6.86, 4.09, 32.78], [-3.37, 5.47, 43.02], [-3.71, 3.75, 41.78], [-2.03, 4.31, 40.47], [-3.38, 5.44, 39.12], [-3.72, 3.71, 37.78], [-2.05, 4.25, 36.48], [-3.4, 5.39, 35.31], [-3.56, 3.85, 32.75], [-1.36, -0.24, 43.02], [-1.7, 6.03, 41.78], [-0.02, 6.6, 40.47], [-1.37, -0.26, 39.12], [-1.7, 6.0, 37.79], [-0.03, 6.59, 36.46], [-1.39, -0.25, 35.19], [-1.71, 5.91, 33.31]], "relaxed_positions_A": [[-1.76, 2.0, 7.38], [-0.0, 7.98, 7.52], [-1.76, 1.99, 9.42], [-1.77, 3.99, 9.34], [-3.52, 3.99, 11.28], [-1.76, 1.99, 11.47], [-3.52, 3.99, 13.75], [-1.76, 2.0, 13.92], [-3.52, 3.99, 15.79], [-3.52, 2.0, 15.79], [-1.76, 2.0, 17.67], [-3.52, 3.99, 17.84], [-1.76, 2.0, 20.14], [0.0, 0.0, 20.31], [-1.76, 2.0, 22.18], [-1.76, 3.99, 22.18], [-3.52, 3.99, 24.06], [-1.76, 2.0, 24.23], [-3.5, 0.01, 26.42], [-1.72, 1.98, 26.88], [-3.62, -0.05, 28.62], [-3.42, 2.02, 28.83], [-1.89, 2.56, 30.63], [-7.27, -2.7, 32.43], [-1.76, 5.99, 7.38], [-0.0, 3.99, 7.52], [-1.76, 5.99, 9.42], [-1.77, -0.0, 9.34], [-3.52, -0.0, 11.28], [-1.76, 5.99, 11.47], [-3.52, 0.0, 13.75], [-1.76, 5.99, 13.92], [-3.52, 0.0, 15.79], [-3.52, 5.99, 15.79], [-1.76, 5.99, 17.67], [-3.52, 0.0, 17.84], [-1.76, 5.99, 20.14], [0.0, 3.99, 20.31], [-1.76, 5.99, 22.18], [-1.76, 0.0, 22.18], [-3.52, 0.0, 24.06], [-1.76, 5.99, 24.23], [-3.5, 3.97, 26.46], [-1.93, 5.98, 26.59], [-3.6, 4.09, 28.6], [-3.83, -1.98, 29.14], [-2.21, 6.6, 30.85], [1.21, 3.58, 32.64], [-5.28, -2.0, 7.38], [-3.52, 3.99, 7.52], [-5.28, -2.0, 9.42], [-5.28, -0.0, 9.34], [-0.0, 3.99, 11.28], [-5.28, -2.0, 11.47], [-7.04, 0.0, 13.75], [-5.28, -2.0, 13.92], [-7.04, 0.0, 15.79], [-7.04, -2.0, 15.79], [-5.28, -2.0, 17.67], [-7.04, 0.0, 17.84], [-5.28, -2.0, 20.14], [-3.52, 3.99, 20.31], [-5.28, -2.0, 22.18], [-5.28, 0.0, 22.18], [-7.04, 0.0, 24.06], [-5.28, -2.0, 24.23], [0.02, 7.96, 26.67], [-5.39, -1.95, 26.84], [-0.04, -0.86, 28.55], [-7.15, -1.55, 28.96], [-5.63, -2.53, 30.56], [-3.91, 3.8, 31.82], [-5.28, 2.0, 7.38], [-3.52, -0.0, 7.52], [-5.28, 1.99, 9.42], [-5.28, 3.99, 9.34], [-0.0, -0.0, 11.28], [-5.28, 1.99, 11.47], [-7.04, 3.99, 13.75], [-5.28, 2.0, 13.92], [-7.04, 3.99, 15.79], [-7.04, 2.0, 15.79], [-5.28, 2.0, 17.67], [-7.04, 3.99, 17.84], [-5.28, 2.0, 20.14], [-3.52, 0.0, 20.31], [-5.28, 2.0, 22.18], [-5.28, 3.99, 22.18], [-7.04, 3.99, 24.06], [-5.28, 2.0, 24.23], [0.0, 3.98, 26.56], [-5.11, 1.99, 26.63], [-0.07, 4.52, 28.54], [-7.2, 1.81, 30.14], [-4.95, 1.63, 30.74], [-3.02, 0.66, 32.0], [-5.26, 3.07, 43.74], [-5.59, 1.35, 42.5], [-3.92, 1.92, 41.19], [-5.26, 3.05, 39.84], [-5.6, 1.34, 38.5], [-3.92, 1.92, 37.17], [-5.28, 3.03, 35.92], [-5.83, 1.12, 33.81], [-0.23, 4.78, 43.74], [-0.57, 3.06, 42.5], [-5.93, -0.37, 41.19], [-0.24, 4.76, 39.84], [-0.58, 3.04, 38.5], [-5.93, -0.39, 37.22], [-0.25, 4.73, 36.04], [-0.29, 2.74, 33.61], [-4.25, 0.22, 43.74], [-4.59, -1.5, 42.5], [-2.91, -0.94, 41.19], [-4.26, 0.19, 39.84], [-4.59, -1.52, 38.5], [-2.93, -0.96, 37.21], [-4.26, 0.2, 35.99], [-4.67, -1.32, 33.85], [-2.24, 2.5, 43.74], [-2.58, 0.78, 42.5], [-0.9, 1.34, 41.19], [-2.25, 2.47, 39.84], [-2.58, 0.77, 38.48], [-0.93, 1.34, 37.18], [-2.25, 2.48, 35.88], [-2.7, 0.77, 33.7], [-6.26, -2.07, 43.74], [-6.6, -3.78, 42.5], [-4.92, 4.77, 41.19], [-6.27, -2.09, 39.84], [-6.6, -3.81, 38.49], [-4.93, 4.73, 37.18], [-6.27, -2.11, 35.99], [-6.82, 4.07, 33.7], [-3.24, 5.35, 43.74], [-3.58, 3.63, 42.5], [-1.91, 4.2, 41.19], [-3.25, 5.33, 39.84], [-3.59, 3.61, 38.48], [-1.94, 4.17, 37.2], [-3.26, 5.32, 35.95], [-3.64, 3.74, 33.55], [-1.23, -0.36, 43.74], [-1.57, 5.91, 42.5], [0.1, 6.48, 41.19], [-1.24, -0.38, 39.84], [-1.58, 5.9, 38.5], [0.1, 6.47, 37.2], [-1.26, -0.39, 35.98], [-1.45, 5.76, 33.83]], "largest_force_eV_per_A": 0.102}, "notes_on_the_results": {"warnings": ["The joined cell has rearranged, moving an atom of O in Sr₂PdO₃ by 2.4 Å, and another search could end elsewhere.", "The crystals have begun to react or mix, and the values include that. These atoms have lost at least half of their shortest bonds to their own crystal, and are bonded to the other: 4 O of Sr₂PdO₃ (from Pd to Al) and 1 Sr of Sr₂PdO₃ (from O to Al)."]}, "run_times": ["structure search with the learned potential PET-MAD and D3 (152 atoms): 320 s on 16 vCPUs (AMD EPYC).", "r²SCAN+rVV10 potentials and edges of a bulk crystal in our DFT code (6 atoms): 5 s on 16 vCPUs (AMD EPYC).", "HSE06 band edges of a bulk crystal in our DFT code (6 atoms): 12 s on 16 vCPUs (AMD EPYC).", "r²SCAN+rVV10 relaxation of a slab in our DFT code, 6 runs (56 to 152 atoms): 78 to 1,897 s each on 16 vCPUs (Intel Xeon).", "r²SCAN+rVV10 single point of a slab in our DFT code, 2 runs (152 atoms): 496 to 862 s each on 60 vCPUs (AMD EPYC).", "r²SCAN+rVV10 single point of a slab in our DFT code, 3 runs (56 to 96 atoms): 46 to 348 s each on 16 vCPUs (Intel Xeon)."]}